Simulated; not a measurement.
{"formula": "Fr2LaAgBr6", "space_group": "Fm-3m", "property": "effective masses", "method": {"name": "r²SCAN+rVV10 without spin–orbit coupling or phonons, as the bare bands' conductivity masses, averaged over each edge's carriers at 300 K", "program": "The DFT code and BoltzTraP2 26.3.1", "known_error": "We have no test on bands as narrow as its electrons', whose masses depend strongly on the functional, and whose real carriers often hop as small polarons, while in our tests the holes' masses of nine semiconductors were 13% off HSE06's."}, "notes": ["The distance to the next band is the least at one k-point, among the states within 0.1 eV of the edge.", "A density-of-states mass gives the effective density of states at 300 K, and can lie under the conductivity mass where a band isn't parabolic.", "Spin–orbit coupling on its heavy atoms can change the masses markedly.", "Spin–orbit coupling splits a degenerate valence top, and in our tests on nine cubic crystals made the holes' density-of-states mass 1.8 times lighter.", "Values are capped at 50 mₑ. A heavier mass is only rough, and the interpolation's noise can make it far too light.", "The remaining notes are on the crystal's structure and ground state.", "Nearly all the compounds of Fr from which the hull is built are copies of like elements' compounds, so a missing competing phase is likelier than usual.", "r²SCAN+rVV10 puts Cu's and Ag's filled d levels too high, so such a compound's gap is typically 1 to 2 eV too narrow, and can close.", "With spin–orbit coupling a gap in r²SCAN+rVV10 is usually too narrow, so it needn't be nearer the real one than the gap without."], "structure": {"cell": {"a": 11.434}, "sites": [["Fr", "8c", 0.25, 0.25, 0.25], ["Ag", "4a", 0, 0, 0], ["La", "4b", 0.5, 0.5, 0.5], ["Br", "24e", 0.246, 0, 0]], "relaxed_in": "r²SCAN+rVV10", "starting_structure": "a guess, made by putting other elements into another crystal's structure, with its cell estimated from like compounds, by learned potentials and a fit to DFT's volumes"}, "values": {"electron_mass_mₑ": "over 50", "electron_density_of_states_mass_mₑ": 27, "effective_density_of_conduction_states_at_300_K_per_cm3": 3.6e+21, "conduction_bottom_at": "Γ", "distance_to_the_next_conduction_band_eV": 0.01, "hole_mass_mₑ": 0.86, "hole_density_of_states_mass_mₑ": 7.3, "effective_density_of_valence_states_at_300_K_per_cm3": 4.9e+20, "valence_top_at": "L", "distance_to_the_next_valence_band_eV": 0.0}, "ground_state": {"method": "r²SCAN+rVV10", "program": "dft", "energy_above_hull_meV_per_atom": 11, "magnetic_order": "none"}, "notes_on_the_results": {"notes": ["Electrons, whose edge lies at Γ: 100 mₑ in all directions. Their density-of-states mass, with all bands and valleys, is 27.5 mₑ. At the edge's own wavevector, the next band lies 0.07 eV higher. Among the states within 0.1 eV of the edge, that vertical distance falls to about 0.01 eV.", "Two bands meet at the valence top, to within 5 meV."]}, "run_times": {"this_property": ["r²SCAN+rVV10 single point with band energies, 2 runs (10 atoms, 3×3×3 k-mesh): 14 s (bands at 1 k-point) and 33 s (bands at 10 k-points) on 4 vCPUs (Intel Xeon).", "r²SCAN+rVV10 single point with band energies, 5 runs (10 atoms, 3×3×3 k-mesh): from 22 s (bands at 69 k-points) to 48 s (bands at 320 k-points) on 16 vCPUs (Intel Xeon), summing to 2.9 min.", "BoltzTraP2, band interpolation and Boltzmann transport (10 atoms, 13 bands, 488 irreducible k-points): 10 s on 4 vCPUs (Intel Xeon).", "Together these used 50 vCPU-minutes."]}}